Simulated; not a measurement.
{"film": "amorphous In–Zn oxide (In:Zn = 1:1)", "defect": "one Cl in place of an O", "series": "Cl atoms in place of O in amorphous In–Zn oxide (In:Zn = 1:1), from site to site", "method": "Plane-wave PAW DFT in our DFT code, at the one k-point (¼, ¼, ¼) and at the film's own fixed lattice. r²SCAN found the structures, with the middle of a smooth cutoff at 330 eV in the searches and then at 540 eV. HSE06, DD-PBE0 and HISS are single points at those structures, at 510 eV. DD-PBE0 has 1/ε∞ = 0.248 of exact exchange, by the film's calculated ε∞, and HISS is a double range-separated hybrid. An even number of electrons was relaxed without spin, and then tested for a lower magnetic state in r²SCAN, but not in the hybrids. \"HSE06, relaxed\" is no single point, but has each structure converged again in HSE06. At each charge DFT relaxed starting structures about the site. Where a first round of those gave a form of the wanted sort, with an even number of electrons, a learned potential proposed more. The lowest form of that sort was taken, which needn't be the lowest in the cell. Where hops were searched, it then settled, step by step, into any lower minimum that it reaches with its charge kept, either over less than 0.2 eV or, if that minimum is no hop away, by a way no higher than its lowest hop. The film wasn't annealed about it. At +1 it's the ion Cl⁻ at the chosen O's site, or within 2.5 Å of it. At −1, r²SCAN searched for a form that traps two further electrons on metals, of which one lies within 4.2 Å of that site or of the ion. Where there is none, or the level (+1/−1) lies over the conduction edge, it's a shallow donor as far as this search shows, and any such trap is at most metastable. Its starts had the ion at or beside its site, so that form and level are for an ion that has had no time to diffuse away. Parting into a neutral vacancy and a distant ion is often lower, and is estimated apart, where both were calculated. That adds the vacancy's formation energy to that of the added ion that is its cell's lowest in r²SCAN, with no interaction or barrier. Charge 0 wasn't searched, since all three traps of one electron that we tested gave it to the band in a larger cell. A hop moves the defect by over 1.5 Å, or changes which anions are bonded to each other. It keeps its charge all the way, and in r²SCAN has a barrier back of at least 0.15 eV. Ways on which the charge leaves for a band weren't aimed at, and don't count. A move of under 2.5 Å counts only if the ion both loses a metal and gains one. Changing places with an O was hardly searched. A hop may only cross the void that it's in, and leaving that can take several times as much, so the lowest doesn't show how mobile it is. Its hops were aimed at places between the film's atoms. Most leave its own site vacant, though an O may move in. Those by way of a second vacancy, which may be far lower, weren't searched. A hop's barrier is r²SCAN's highest saddle over the start, with no zero-point energy or correction for images. Where it has several, those within 0.1 eV of that one were tested too, and some lower ones, as where its prefactor is large. Its rate adds the waiting time over any of them that lengthens the wait by a quarter or more in some method. An untested one may still be the slowest. A rate is along that one way, and counts no time in any minimum but the start. A hop's end may fall further. A single hop may be undone, so these aren't the activation energies of diffusion. Climbing-image nudged elastic bands (NEBs) ran towards the likeliest neighbouring minima. A saddle was sought at each hump, and any that converged was relaxed down both sides, until saddles, or NEBs with no hump, joined the two ends, or a few rounds had run. The lowest hops found are given, with each sort of end in turn. Rates are from harmonic transition-state theory with quantum modes and no thermal expansion, times Skodje and Truhlar's tunnelling factor for a parabolic barrier. A prefactor is one saddle's rate divided by exp(−barrier/kT), so it includes the zero-point energy, which the barrier leaves out. Every method's rate has r²SCAN's prefactor, in which any other mode within 15 cm⁻¹ of zero counts as 15. The modes are the whole cell's, at the lower cutoff. Structures and charges are r²SCAN's. A way that was still unjoined after a few rounds of NEBs was dropped, unless those put it under every joined hop, in which case more were run. In, Ga and Zn count as bonded to O, F or N within 2.65, 2.35 and 2.5 Å, and to Cl within 0.35 more. Two anions are bonded within 2.1 Å, or 2.3 with Cl. A metal's count of O leaves out an added O₂. Its bond to O is broken or made if it passes that length by 0.15 Å on both sides.", "film's_making": "The film is modelled by 7 cubic, periodic and stoichiometric cells of 162 atoms, with no surface and no hydrogen of their own. A learned potential cooled each from a melt, at 10 K/ps from 1,900 to 700 K, at no pressure. 5 more of this film's cells were dropped for beginning to crystallise. r²SCAN relaxed the cells to zero pressure, though a cube keeps a shear stress of about 1 GPa, and aged them: it put a vacancy (neutral, and +2) or a proton at each O, or a hydride beside each metal atom, relaxed, undid that and relaxed again, and kept any form that was over 0.04 eV lower with no O–O or metal–metal bond. A wider search can still find lower ones. A sputtered or ALD film isn't made so, and its structure may differ.", "known_errors": "At 14 sites of seven such defects in two compositions, r²SCAN's search was repeated with about twice the starts and paths. Two, of F and Cl in an O's place, found lower starts and hadn't ended. Of the others' 14 lowest barriers, eight stayed within 0.05 eV, and six fell, by 3 to 23%, so a lower hop is often missed. Converged again in cells four times as large, in r²SCAN at the lower cutoff, 13 barriers moved by 0.06 eV (root mean square; 4% of their mean), and one of them by about 20%. Another, which moves 26 atoms, didn't converge there. At the same structures, 94 r²SCAN barriers, none of them O₂'s, differed in VASP by 0.05 eV (root mean square; 4% of their mean), and the oxide ion's by 9%. Against the RPA at the same structures, 131 barriers of F, Cl, N₂ and the oxide ion differed by 8% in r²SCAN, 4% in HSE06, 5% in DD-PBE0 and 14% in HISS (root mean squares, over their mean of 1.3 eV). These defects' prefactors weren't tested, and nor was the harmonic approximation.", "lab_check": "We know of no measured barrier or rate that is surely this defect's, so these values are unchecked.", "cell": {"atoms": "In36 Zn36 O90", "side_Å": 12.79, "film's_density_g/cm³": 6.32}, "site": "cell 5, site 97 (In2Zn2), an O that was chosen at random, apart from its cell's others", "charges": [{"charge": "+1", "start": {"it_is": "a chloride ion", "its_anions": [{"atom": "Cl", "its_metals_(and_how_many_O_each_has)": "Zn at 2.35 Å (3 O), In at 2.54 Å (5 O), In at 2.71 Å (4 O), Zn at 2.82 Å (4 O)", "Bader_charge_e": -0.65}]}, "search": "18 relaxations at neighbouring places, 17 NEBs and 6 saddles, some of which may be the same", "hops": [{"hop": "Cl moves to another place", "its_move_Å": 2.62, "its_metals": {"kept": "none", "lost": "In2Zn2", "gained": "In4"}, "from_its_site_at_the_start_and_the_end_Å": [0.3, 2.8], "an_O_ends_within_1_Å_of_where_it_was": false, "saddles_on_the_way": 3, "film's_change": {"furthest_move": "O by 2.78 Å", "move_over_0.5_Å": "4 O, 1 Cl and 1 Zn", "bonds_broken": "4 In–O and 1 Zn–O", "bonds_made": "2 In–O and 3 Zn–O"}, "saddle": {"its_unstable_mode_moves_most": "O", "its_anions": [{"atom": "Cl", "its_metals_(and_how_many_O_each_has)": "In at 2.54 Å (5 O), In at 2.56 Å (4 O), In at 2.73 Å (6 O)", "Bader_charge_e": -0.64}], "moving_O's_metals": "Zn at 1.92 Å (4 O), In at 2.03 Å (5 O), In at 2.35 Å (6 O)", "atoms_within_3.5_Å_of_the_moving_O_xyz": "O 0.00 0.00 0.00; Zn 0.81 -0.24 -1.72; In -1.97 -0.35 -0.32; In 1.45 1.29 1.32; Cl 2.14 -1.28 0.72; O 0.41 2.70 0.07; O 0.27 0.12 2.73; O -1.22 -0.41 -2.43; In 0.04 -1.90 2.04; O -2.00 -1.65 1.45; Zn -1.49 2.77 -0.13; O 1.78 1.29 -2.54; O -3.01 1.48 -0.39", "imaginary_wavenumber_cm⁻¹": 73}, "end": {"it_is": "a chloride ion", "its_anions": [{"atom": "Cl", "its_metals_(and_how_many_O_each_has)": "In at 2.51 Å (5 O), In at 2.54 Å (4 O), In at 2.68 Å (5 O), In at 2.82 Å (5 O)", "Bader_charge_e": -0.66}]}, "end_over_the_start_eV": {"r²SCAN": 2.0, "HSE06": 1.87, "DD-PBE0": 1.88, "HISS": 1.86, "HSE06, relaxed": 1.87}, "barrier_eV": {"r²SCAN": 2.54, "HSE06": 2.45, "DD-PBE0": 2.46, "HISS": 2.52, "HSE06, relaxed": 2.44}, "barrier's_range_across_methods": {"eV": 0.1, "percent_of_their_mean": 4}, "zero-point_change_eV": 0.01, "rates": {"100 °C": {"prefactor_THz": 25.0, "log10_of_the_rate_per_second": {"r²SCAN": -21.0, "HSE06": -19.6, "DD-PBE0": -19.8, "HISS": -20.6, "HSE06, relaxed": -19.6}, "range_in_decades": 1.4}, "250 °C": {"prefactor_THz": 29.0, "log10_of_the_rate_per_second": {"r²SCAN": -11.0, "HSE06": -10.1, "DD-PBE0": -10.3, "HISS": -10.8, "HSE06, relaxed": -10.1}, "range_in_decades": 1.0}, "400 °C": {"prefactor_THz": 30.0, "log10_of_the_rate_per_second": {"r²SCAN": -5.6, "HSE06": -4.8, "DD-PBE0": -4.9, "HISS": -5.4, "HSE06, relaxed": -4.8}, "range_in_decades": 0.8}}}], "barriers_of_the_other_hops_that_were_found,_in_r²SCAN_at_the_lower_cutoff_eV": [3.49]}], "note_on_the_runs": "A run of rough relaxations has up to four, with the time of all and the steps of the longest.", "run_times": ["rough r²SCAN relaxations of a search, in our DFT code, 5 runs (162 atoms): 358 to 941 s each on 4 vCPUs (AMD EPYC).", "rough r²SCAN bands, with their saddles and descents, in our DFT code, 17 runs (162 atoms): 367 to 5,078 s each on 4 vCPUs (AMD EPYC, Intel Xeon).", "r²SCAN saddle search and single point, in our DFT code (162 atoms): 240 s on 8 vCPUs (AMD EPYC).", "single points in HSE06, DD-PBE0, HISS, with the search for lower states, in our DFT code, 2 runs (162 atoms): 40 to 59 s each on one H100.", "HSE06 saddle search and single point, in our DFT code (162 atoms): 30 s on one H100.", "r²SCAN relaxation and single point, in our DFT code (162 atoms): 201 s on 8 vCPUs (AMD EPYC).", "HSE06 relaxation and single point, in our DFT code (162 atoms): 26 s on one H100.", "the whole cell's rough r²SCAN force constants, by finite differences, in our DFT code, 2 runs (162 atoms): 166 to 180 s each on one H100."]}